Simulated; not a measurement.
{"series": "Adsorption of SiH3(NSi2H6) on β-Si₃N₄(0001)", "what_changes": "how the surface is ended", "about": "These values are gathered from the members' own records, and the series may have further members that aren't given here. A pair of members is compared in the methods that have both. The methods disagree on it if two put it in opposite orders, each by more than any stated margin, and it's otherwise too close to tell if one is within that margin. Signs are counted likewise. A percentage is null where the mean size is within the margin. Agreement between methods doesn't show that they're right.", "quantities": [{"quantity": "adsorption energy, in eV", "methods_and_checks": ["Plane-wave PAW DFT, with one adsorbate in a periodic slab's cell. A learned potential proposed the poses, r²SCAN+rVV10 relaxed the best, and the other functionals took its lowest structure, which they relaxed again on metals and left as it was elsewhere, so another form may be lower in them. Each value is for the lowest structure found in which the adsorbate stays whole, counted from the clean slab and the free adsorbate, and is negative for binding. A member that reacted in every start, or in effect in its lowest structure, is missing. Reactions weren't searched for and no barrier was calculated, so a member with no remark on a lower product may be only metastable too. Members can also differ in their cell, as each one's coverage shows, and unlike surfaces in their slab's thickness and in how fully they're ended."], "members": [{"member": "bare β-Si₃N₄(0001)", "note": "0.7 per nm²; H bonded to the surface's Si at 1.65 Å; counted from a metastable form of the clean slab; the search also met a lower product of a reaction, at -8.39 eV in r²SCAN+rVV10; its class is unchecked against measurements", "r²SCAN+rVV10": -2.67, "rev-vdW-DF2": -2.41, "RPBE-D3": -2.3, "HSE06-D3": -2.94, "ωB97M-V": -2.56}, {"member": "β-Si₃N₄(0001) with 6.0 F and 6.0 NH per nm²", "note": "0.7 per nm²; no bond to the surface; its class is unchecked against measurements", "r²SCAN+rVV10": -0.51, "rev-vdW-DF2": -0.44, "RPBE-D3": -0.48, "HSE06-D3": -0.64, "ωB97M-V": -0.59}, {"member": "β-Si₃N₄(0001) with 6.0 NH₂ and 6.0 NH per nm²", "note": "0.7 per nm²; no bond to the surface; its class is unchecked against measurements", "r²SCAN+rVV10": -0.48, "rev-vdW-DF2": -0.4, "RPBE-D3": -0.5, "HSE06-D3": -0.61, "ωB97M-V": -0.55}, {"member": "β-Si₃N₄(0001) with 6.0 OH and 6.0 NH per nm²", "note": "0.7 per nm²; no bond to the surface; counted from a metastable form of the clean slab; its class is unchecked against measurements", "r²SCAN+rVV10": -0.56, "rev-vdW-DF2": -0.48, "RPBE-D3": -0.53, "HSE06-D3": -0.69, "ωB97M-V": -0.66}], "agreement": {"margin": 0.05, "all methods": {"on_each_member's_sign": {"agree": 4, "disagree": 0}, "on_each_pair's_order": {"agree": 3, "disagree": 0, "too_close_to_tell": 3}}, "rev-vdW-DF2 against r²SCAN+rVV10": {"on_each_member's_sign": {"agree": 4, "disagree": 0}, "on_each_pair's_order": {"agree": 4, "disagree": 0, "too_close_to_tell": 2}, "mean_difference": 0.122, "mean_absolute_difference_as_percent_of_the_mean_size": 11.6, "mean_absolute_difference_in_changes_between_members_as_percent_of_their_mean_size": 8.6}, "RPBE-D3 against r²SCAN+rVV10": {"on_each_member's_sign": {"agree": 4, "disagree": 0}, "on_each_pair's_order": {"agree": 3, "disagree": 0, "too_close_to_tell": 3}, "mean_difference": 0.103, "mean_absolute_difference_as_percent_of_the_mean_size": 10.7, "mean_absolute_difference_in_changes_between_members_as_percent_of_their_mean_size": 17.7}, "HSE06-D3 against r²SCAN+rVV10": {"on_each_member's_sign": {"agree": 4, "disagree": 0}, "on_each_pair's_order": {"agree": 4, "disagree": 0, "too_close_to_tell": 2}, "mean_difference": -0.165, "mean_absolute_difference_as_percent_of_the_mean_size": 15.6, "mean_absolute_difference_in_changes_between_members_as_percent_of_their_mean_size": 6.3}, "ωB97M-V against r²SCAN+rVV10": {"on_each_member's_sign": {"agree": 4, "disagree": 0}, "on_each_pair's_order": {"agree": 4, "disagree": 0, "too_close_to_tell": 2}, "mean_difference": -0.035, "mean_absolute_difference_as_percent_of_the_mean_size": 8.5, "mean_absolute_difference_in_changes_between_members_as_percent_of_their_mean_size": 9.7}}}]}